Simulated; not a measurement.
{"reaction": "Ni(CH2CHCH2)2 + HCl → Ni(CH2CHCH2)Cl + CH3CHCH2", "what": "Protolysis in the gas: the Cl of HCl takes the place of CH2CHCH2 on Ni, and that leaves with its H.", "abbreviations": {"CH2CHCH2": "allyl"}, "about": "One reaction of two uncharged molecules in the gas. The first is a precursor for atomic layer or chemical vapour deposition, a fragment of one or the product of its earlier exchanges, and the other a co-reactant, etchant, by-product or radical that it may meet. Such reactions run where doses overlap, and are only analogues of those on a surface. The reaction was listed by rule, so the same pair may react faster in another way, and its molecules may never have been made. Each is taken as a monomer, though some, such as BH3 and many of Al's, dimerise. Formulas show which atoms are joined, and no multiple bonds.", "method": {"program": "PySCF 2.15.1, in Gaussian basis sets with density fitting. Elements beyond Kr have scalar-relativistic core potentials, and lighter ones no relativity.", "search": "The learned potential OrbMol-v2 searched each molecule's shapes, conformers and spins. It sought the path from random guesses with the bonds half made, and by drawing the free molecules together, and followed each saddle down on both sides. Isomers of one complex are taken to interconvert freely.", "structures": "The lowest few forms of each molecule and the lowest path's saddles were relaxed in ωB97X-D3(BJ), in def2-TZVP with def2-SVP on C and H. So were that path's intermediates, and the reactants' complex and the deepest one where the potential binds them by over 34 kJ/mol, in one whole spin. That functional also gave the harmonic vibrations (by finite differences), the dipoles, the Mayer bond orders and the Hirshfeld charges, whose free atoms are spherical, spin-restricted Hartree–Fock ones.", "energies": "Single points on those structures in def2-TZVPD, with no counterpoise correction. ωB97M-V is the main method, and each molecule has the spin that is lowest in it. Open shells are unrestricted, and so is a singlet saddle, pair's complex or molecule with a partly filled d shell, where ωB97X-D3(BJ) finds that lower. Those states were tested for stability only in that functional, from which the others start. The d⁰ molecules of Cr, Ru and Os were tested too, unless a doubt says otherwise, but are taken as open shells only where all four functionals prefer that by 8 kJ/mol or more, since exact exchange favours it. Other singlet molecules are restricted and untested. r²SCAN has no exact exchange, and usually puts barriers too low. Spin–orbit coupling is left out, but for the levels of free O, OH and halogen atoms, which are from separate first-order PBE0 runs in our DFT code.", "CCSD(T)": "On restricted Hartree–Fock orbitals with a frozen core, in def2-TZVPP, plus MP2's change on going to def2-QZVPP. It isn't extrapolated to a complete basis. Transition metals' outer s and p shells, and the d shells of Ga to Br and In to I, are correlated in these valence bases with no counterpoise correction, which overbinds their saddles and complexes (by up to 26 kJ/mol, or 39%, in a few tests in MP2).", "thermal_terms": "Ideal gases at 1 bar, of rigid rotors with unscaled harmonic vibrations, each in one conformer. The entropy of modes under about 100 cm⁻¹ is damped by Grimme's formula. All the methods share these terms.", "rates": "Transition-state theory from the free reactants over each saddle, with Eckart's tunnelling. That is in series with their meeting, as hard spheres 5 Å across, and with the products' parting, by detailed balance with such a meeting (or for a single product, with its falling apart at kT/h). They're forward rates, in the limit of high pressure, with any complex in a steady state. An error of 10 kJ/mol changes one eightfold at 300 °C. The shared entropies' error can be tenfold too, and isn't in the spread."}, "known_errors": ["Against measurements on small molecules, ωB97M-V missed three of our five marks. Its reaction enthalpies are off by 7 kJ/mol on average (8%) in 27 cases with no transition metal, which passed, and by 20 (24%) in 14 with one, which missed. Its 16 rates of abstraction are off threefold on average, which passed. Its 12 other rates are off twentyfold, and their changes between like cases by 106%, which missed. The worst are its only two of transition metals: Ti(NMe2)4 with NH3 is ten million times too slow, for no known reason, and Fe(CO)4 with H2, which changes spin, 20,000 times too fast. Its 20 activation energies are off by 7 kJ/mol (42%), which missed. In that order CCSD(T), which lacks that Ti case, is off by 6%, 16%, elevenfold, eightfold and 21%. Four more cases have no calculated rate. Nearly all the rates are of silanes and germanes, and none is of Mo, W, Ru, Rh or Ir, nor of an exchange between centres, a silylation, an addition to an oxo or a transfer of O.", "In 47 random cases with a rate, most of them small, a separate search from other random starts gave one over ten times higher in 1 (2%), by 300,000 times, and over ten times lower in 2.", "DFT refines only the potential's lowest saddle for a stage, unless that fails. "], "molecules": {"Ni(CH2CHCH2)2": {"spin": "singlet", "reacting_bonds": ["Ni–C 1.97 Å, order 0.49; summed over that group's 3 donor atoms, 1.75"], "charges_e": ["Ni +0.10"], "dipole_D": 0.0, "symmetry_number": 2}, "HCl": {"spin": "singlet", "reacting_bonds": ["H–Cl 1.28 Å, order 0.99"], "dipole_D": 1.26, "symmetry_number": 1}, "Ni(CH2CHCH2)Cl": {"spin": "singlet", "other_spins_over_it_kJ_mol": {"triplet": {"ωB97M-V": 27.1, "PW6B95-D3(BJ)": 28.2, "PBE0-D3(BJ)": 23.6, "r²SCAN-D4": 55.9}}, "reacting_bonds": ["Ni–Cl 2.08 Å, order 0.92"], "charges_e": ["Ni +0.16"], "dipole_D": 5.33, "symmetry_number": 1}, "CH3CHCH2": {"spin": "singlet", "reacting_bonds": ["H–C 1.10 Å, order 0.96"], "dipole_D": 0.39, "symmetry_number": 1}}, "reaction_enthalpy_at_298_K_kJ_mol": {"ωB97M-V": -24.7, "PW6B95-D3(BJ)": -25.3, "PBE0-D3(BJ)": -20.2, "r²SCAN-D4": -10.5, "CCSD(T)": -21.0, "range": "14.8 kJ/mol, 73% of their mean size", "signs": "agree"}, "of_which_zero_point_kJ_mol": 9.2, "reaction_entropy_at_298_K_J_mol_K": 60.8, "ωB97M-V_reaction_free_energy_at_1_bar_kJ_mol": {"100 °C": -47.2, "200 °C": -52.6, "300 °C": -57.8, "400 °C": -62.8}, "paths": [{"whole_spin": "singlet", "tries": 176, "path": "The lowest found. A lower one may exist.", "stages": [{"saddle_between": "the reactants' complex and the products' complex, by descents on the potential, whose saddle is like this one", "imaginary_mode_cm-1": "1065i", "enthalpy_over_the_free_reactants_at_298_K_kJ_mol": {"ωB97M-V": 40.7, "PW6B95-D3(BJ)": 38.5, "PBE0-D3(BJ)": 26.8, "r²SCAN-D4": 9.9, "CCSD(T)": 33.4, "range": "30.8 kJ/mol, 103% of their mean size", "signs": "agree"}, "of_which_zero_point_kJ_mol": 1.5, "entropy_at_298_K_J_mol_K": -134.5, "parting": ["Ni–C 1.97 Å, order 0.49; summed over that group's 3 donor atoms, 1.60", "H–Cl 1.57 Å, order 0.47"], "forming": ["Ni–Cl 2.51 Å, order 0.37", "H–C 1.55 Å, order 0.28"], "other_bonds_between_the_two": ["Ni–H 1.71 Å, order 0.20"], "charge_on_the_first_reactants_atoms_e": 0.17, "structure_Å": "Ni 0.00 0.00 0.00; C -1.50 -1.12 -0.88; H -1.48 -1.24 -1.97; H -1.93 -2.00 -0.37; C -1.93 0.16 -0.35; H -2.17 0.98 -1.05; C -1.78 0.42 1.01; H -1.77 -0.40 1.73; H -1.97 1.42 1.40; C 1.65 0.00 -1.23; H 1.57 -0.22 -2.29; H 2.30 -0.66 -0.64; C 1.34 1.28 -0.76; H 0.93 2.03 -1.45; C 1.18 1.46 0.64; H 1.82 0.91 1.34; H 0.76 2.40 1.02; Cl 0.57 -2.16 1.13; H -0.29 -1.68 -0.08"}], "lowest_complexes_found": [{"what": "the products' complex", "enthalpy_over_the_free_reactants_at_298_K_kJ_mol": {"ωB97M-V": -113.0, "PW6B95-D3(BJ)": -107.7, "PBE0-D3(BJ)": -109.0, "r²SCAN-D4": -112.8, "range": "5.3 kJ/mol, 5% of their mean size", "signs": "agree"}, "entropy_at_298_K_J_mol_K": -120.0, "parting": ["Ni–C 2.11 Å, order 0.47; summed over that group's 3 donor atoms, 0.90", "H–Cl 3.56 Å, order 0.00"], "forming": ["Ni–Cl 2.17 Å, order 0.81", "H–C 1.10 Å, order 0.95"], "charge_on_the_first_reactants_atoms_e": 0.29}]}], "rates": {"°C": [100, 200, 300, 400], "log10_rate_constant_cm3_per_molecule_and_s": {"ωB97M-V": [-18.8, -17.6, -16.7, -16.1], "PW6B95-D3(BJ)": [-18.5, -17.3, -16.5, -15.9], "PBE0-D3(BJ)": [-16.9, -16.1, -15.5, -15.0], "r²SCAN-D4": [-14.5, -14.2, -13.9, -13.7], "CCSD(T)": [-17.8, -16.8, -16.1, -15.6], "range": [4.3, 3.4, 2.8, 2.4]}, "ωB97M-V_log10_chance_per_collision": [-9.4, -8.3, -7.4, -6.9], "ωB97M-V_limited_at_300_°C_by": "a saddle", "ωB97M-V_tunnelling_factor_at_the_highest_saddle": [2.2, 1.6, 1.4, 1.3]}, "doubts": ["Some of these results are doubtful; see the notes after them."], "notes_on_the_results": {"doubts": ["CCSD(T) is unsure for Ni(CH2CHCH2)2, whose T1 diagnostic is 0.046.", "CCSD(T) is unsure for Ni(CH2CHCH2)Cl, whose T1 diagnostic is 0.064.", "CCSD(T) is unsure for the singlet saddle, whose T1 diagnostic is 0.049."]}, "run_times": ["search over shapes, conformers and spins, with the learned potential OrbMol-v2, 4 runs (2 to 17 atoms): 10 to 75 s each on 4 vCPUs (AMD EPYC).", "ωB97X-D3(BJ) relaxations and vibrations, and single points in four functionals, in PySCF, 2 runs (10 to 17 atoms): 743 to 922 s each on 8 vCPUs (AMD EPYC, Intel Xeon).", "ωB97X-D3(BJ) relaxations and vibrations, and single points in four functionals, in PySCF, 2 runs (2 to 9 atoms): 8 to 117 s each on 4 vCPUs (AMD EPYC).", "search for a reaction's path, with the learned potential OrbMol-v2, 2 runs (19 atoms): 713 to 714 s each on 16 vCPUs (AMD EPYC).", "ωB97X-D3(BJ) saddle search and vibrations, and single points in four functionals, in PySCF (19 atoms): 1,579 s on 8 vCPUs (AMD EPYC).", "ωB97X-D3(BJ) relaxation of a complex, its vibrations, and single points in four functionals, in PySCF (19 atoms): 1,533 s on 8 vCPUs (AMD EPYC).", "CCSD(T) in a triple-zeta basis, and MP2 in that and a quadruple-zeta one, in PySCF, 2 runs (17 to 19 atoms): 2,393 to 6,570 s each on 32 vCPUs (AMD EPYC).", "CCSD(T) in a triple-zeta basis, and MP2 in that and a quadruple-zeta one, in PySCF, 2 runs (2 to 9 atoms): 4 to 78 s each on 4 vCPUs (AMD EPYC, Intel Xeon).", "CCSD(T) in a triple-zeta basis, and MP2 in that and a quadruple-zeta one, in PySCF (10 atoms): 734 s on 16 vCPUs (Intel Xeon)."]}